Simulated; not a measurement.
{"formula": "Gd2HgPb3", "space_group": "Cmmm", "property": "Bader charges", "method": {"name": "r²SCAN, with Bader's analysis of the density", "program": "our DFT code", "known_error": "In our tests on over 100 crystals, our DFT code's and VASP's mean charges of an element differed by 0.01 e in the median, and by about 0.3 e at most, in perchlorates, where our DFT code's match a calculation with all the electrons."}, "notes": ["Sites are numbered by element in the order of the structure's list, and are given only where an element's atoms differ by 0.05 e or more.", "A Bader charge is not an oxidation state: in a salt it's usually smaller, and in an alloy it also counts how the atoms share the space.", "Our own script averages the atoms' charges, and gives any maximum of the density on a bond between two like atoms of a non-metal or metalloid to those atoms.", "Electrons between the atoms, as in an electride, count as an atom's unless the density has a maximum there.", "The values leave out spin–orbit coupling.", "The remaining notes are on the crystal's structure and ground state.", "r²SCAN can choose the wrong magnetic order in a metal."], "values": {"mean_charges_e": {"Gd": 1.38, "Hg": -0.64, "Pb": -0.71}, "charges_of_unlike_sites_e": {"Pb1": -0.44, "Pb2": -0.84}, "mean_basin_volumes_Å3": {"Gd": 20.4, "Hg": 28.2, "Pb": 32.3}}, "structure": {"cell": {"a": 4.534, "b": 15.623, "c": 4.68}, "sites": [["Gd", "4i", 0, 0.3515, 0], ["Hg", "2c", 0.5, 0, 0.5], ["Pb", "2a", 0, 0, 0], ["Pb", "4j", 0, 0.176, 0.5]], "relaxed_in": "r²SCAN", "starting_structure": "a guess, made by putting other elements into another crystal's structure, and relaxing or resizing it with learned potentials"}, "ground_state": {"method": "r²SCAN", "program": "our DFT code", "energy_above_hull_meV_per_atom": 0, "magnetic_order": "antiferromagnetic"}, "run_times": {"this_property": ["Our DFT code, r²SCAN single point with Bader charges (12 atoms, 288 k-points, spin-polarised): 98 s on 16 vCPUs (Intel Xeon)."]}}